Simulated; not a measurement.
{"formula": "YIrIn4", "space_group": "Cmcm", "property": "plasma frequency and Fermi velocity", "method": {"name": "r²SCAN", "program": "The DFT code and BoltzTraP2 26.3.1", "known_error": "In our tests on 28 metals, its plasma frequencies missed the measured ones by 13% in the median and were mostly too high, most of all in the magnets Fe and FeSn, at 1.7 and 2.6 times the measured."}, "notes": ["BoltzTraP2 interpolated the bands from 941 irreducible k-points. The sums over the Fermi surface are at 300 K, without spin–orbit coupling. The plasma frequency is Drude's, unscreened. All electrons are taken to have one mean free path λ, which isn't calculated. Correlations that make electrons heavier are left out."], "structure": {"cell": {"a": 4.383, "b": 16.41, "c": 7.625}, "sites": [["Y", "4c", 0, 0.367, 0.25], ["Ir", "4c", 0, 0.7298, 0.25], ["In", "4a", 0, 0, 0], ["In", "4c", 0, 0.5654, 0.25], ["In", "8f", 0, 0.1826, 0.0493]], "relaxed_in": "r²SCAN", "starting_structure": "a guess, made by putting other elements into a known structure and scaling its cell"}, "values": {"plasma_frequency_eV": 4.58, "rms_fermi_velocity_1e5_m_per_s": 7.43, "resistivity_times_mean_free_path_1e-16_ohm_m2": 18.0, "lowest_plasma_frequency_eV": 3.5, "highest_plasma_frequency_eV": 5.33, "resistivity_times_mean_free_path_along_best_axis_1e-16_ohm_m2": 13.4, "resistivity_times_mean_free_path_along_worst_axis_1e-16_ohm_m2": 29.2}, "ground_state": {"method": "r²SCAN", "program": "dft", "energy_above_hull_meV_per_atom": 33, "magnetic_order": "none"}, "notes_on_the_results": {"notes": ["The plasma frequency is 5.33 eV along a, 4.73 along c and 3.50 along b, with a root mean square of 4.58. On their own k-mesh, these sums have 0.33 states per eV and atom at the Fermi level.", "The resistivity times λ is 13.4 × 10⁻¹⁶ Ω m² along a, 17.4 along c and 29.2 along b, with a harmonic mean of 18.0."]}, "run_times": {"this_property": ["r²SCAN single point with band energies, 7 runs (12 atoms, 162 k-points): from 12 s (bands at 64 k-points) to 53 s (bands at 941 k-points) on 16 vCPUs, summing to 2.8 min.", "BoltzTraP2, band interpolation and Boltzmann transport, 4 runs (12 atoms, 6 bands): from 5 s (64 irreducible k-points) to 10 s (941 irreducible k-points) on 4 vCPUs (AMD EPYC), summing to 29 s.", "Together these used 46 vCPU-minutes."]}}